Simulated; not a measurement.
{"formula": "SrNb2S4", "space_group": "Pbcm", "property": "Bader charges", "method": {"name": "r²SCAN, with Bader's analysis of the density", "program": "our DFT code", "known_error": "In our tests on over 100 crystals, our DFT code's and VASP's mean charges of an element differed by 0.01 e in the median, and by about 0.3 e at most, in perchlorates, where our DFT code's match a calculation with all the electrons."}, "notes": ["Sites are numbered by element in the order of the structure's list, and are given only where an element's atoms differ by 0.05 e or more.", "A Bader charge is not an oxidation state: in a salt it's usually smaller, and in an alloy it also counts how the atoms share the space.", "Our own script averages the atoms' charges, and gives any maximum of the density on a bond between two like atoms of a non-metal or metalloid to those atoms."], "structure": {"cell": {"a": 5.887, "b": 14.852, "c": 6.786}, "sites": [["Sr", "4d", 0.1886, 0.0027, 0.25], ["Nb", "4c", 0.3355, 0.25, 0], ["Nb", "4d", 0.1684, 0.7504, 0.25], ["S", "4d", 0.4924, 0.6459, 0.25], ["S", "4d", 0.5051, 0.8548, 0.25], ["S", "8e", -0.0004, 0.1451, 0.5006]], "relaxed_in": "r²SCAN", "starting_structure": "a guess, made by putting other elements into another crystal's structure, and relaxing or resizing it with learned potentials"}, "values": {"mean_charges_e": {"Sr": 1.53, "Nb": 1.53, "S": -1.15}, "charges_of_unlike_sites_e": {"S1": -1.12, "S2": -1.11, "S3": -1.18}, "mean_basin_volumes_Å3": {"Sr": 20.0, "Nb": 13.6, "S": 25.3}}, "ground_state": {"method": "r²SCAN", "program": "our DFT code", "energy_above_hull_meV_per_atom": 0, "magnetic_order": "none"}, "notes_on_the_results": {"notes": ["The remaining notes are on the crystal's structure and ground state.", "At its size, the gap in r²SCAN is typically 20 to 40% too narrow, by our tests, and can be under half the real one."]}, "run_times": {"this_property": ["Our DFT code, r²SCAN single point with Bader charges (28 atoms, 72 k-points): 23 s on 16 vCPUs (AMD EPYC)."]}}